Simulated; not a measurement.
{"formula": "KVNiAs2", "space_group": "I-4m2", "property": "Bader charges", "method": {"name": "r²SCAN, with Bader's analysis of the density", "program": "our DFT code", "known_error": "In our tests on over 100 crystals, our DFT code's and VASP's mean charges of an element differed by 0.01 e in the median, and by about 0.3 e at most, in perchlorates, where our DFT code's match a calculation with all the electrons."}, "notes": ["A Bader charge is not an oxidation state: in a salt it's usually smaller, and in an alloy it also counts how the atoms share the space.", "Our own script averages the atoms' charges, and gives any maximum of the density on a bond between two like atoms of a non-metal or metalloid to those atoms.", "The remaining notes are on the crystal's structure and ground state.", "r²SCAN can choose the wrong magnetic order, or give one to a crystal that really has none."], "caution": "The crystal's structure or ground state is in some doubt; see the notes after the results.", "structure": {"cell": {"a": 3.877, "c": 13.96}, "sites": [["K", "2a", 0, 0, 0], ["V", "2c", 0, 0.5, 0.25], ["Ni", "2d", 0, 0.5, 0.75], ["As", "4e", 0, 0, 0.3501]], "relaxed_in": "r²SCAN", "starting_structure": "a guess, made by putting other elements into another crystal's structure, and relaxing or resizing it with learned potentials"}, "values": {"mean_charges_e": {"K": 0.79, "V": 1.19, "Ni": -0.08, "As": -0.95}, "mean_basin_volumes_Å3": {"K": 20.7, "V": 11.1, "Ni": 14.6, "As": 29.2}}, "ground_state": {"method": "r²SCAN", "program": "our DFT code", "energy_above_hull_meV_per_atom": 0, "magnetic_order": "antiferromagnetic"}, "notes_on_the_results": {"notes": ["The remaining notes are on the crystal's structure and ground state.", "Calculated moments can open a gap as narrow as this crystal's in one that is really a metal, as r²SCAN's do in TaSe₂, though a real gap may also be wider."]}, "run_times": {"this_property": ["Our DFT code, r²SCAN single point with Bader charges (10 atoms, 512 k-points, spin-polarised): 81 s on 16 vCPUs (Intel Xeon)."]}}